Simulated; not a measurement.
{"material": "Fm-3m ZrO₂(110) on Ia-3 Mg₃P₂(110)", "family": "junctions of semiconductors and insulators", "design": {"substrate": "Mg3P2", "film": "ZrO2 Fm-3m", "fit": 1}, "method": "One abrupt interface between two stoichiometric slabs in vacuum, at 0 K, with the film strained to the substrate. Indices are on the axes of each space group's standard setting. Each crystal was relaxed beforehand in r²SCAN+rVV10 in VASP. The learned potential PET-MAD ranked its faces and endings, and with D3 chose the arrangement, and but for magnetic metals and some other magnets set the film's thinning and inner displacements and each slab's far face, which DFT holds as they are. r²SCAN+rVV10 in our DFT code (PAW, 480 eV, dipole correction) relaxed up to 6 Å on each side of the interface, and the same atoms of each slab alone, for up to three pairs of endings. The values are those of the pair with the highest work of separation less the cost of its two cuts, which is the potential's less what the bare slabs gain in DFT. Band edges are those of the unstrained bulk crystals in HSE06, plus any spin–orbit shift from r²SCAN in VASP, lined up by the atoms' potentials in each slab's middle, and followed to the interface along any field there.", "check_against_measurements": {"summary": "The valence offsets were compared with published measurements on 103 pairs, whatever face was measured, and the conduction offsets on 40, many of them derived from measured gaps. They were 0.91 and 0.93 eV off (root mean square). Half of the valence offsets were within 0.38 eV, but 19 missed by over 1 eV, and the worst by 3.9 eV. Sorted afterwards, those with a face that is said to be made neutral by a partly filled plane, or with a warning of a field, did no better than predicting no change, and those with a gap of over 6 eV were about 1.2 eV off. The work and the dipole are unchecked. About a fifth of the library was added after this comparison: most of its magnets, ordered alloys and semimetals, every crystal of over 24 atoms, and those with Pr, Nd or a noble gas.", "properties": {"valence offset": {"bar": "missed, with a mean error in a change of 0.92 eV, against a bar of 0.35 and 1.76 for predicting no change", "least_change_taken_as_resolved": "0.95 eV"}, "conduction offset": {"bar": "missed, with a mean error in a change of 0.70 eV, against a bar of 0.35 and 1.42 for predicting no change", "least_change_taken_as_resolved": "0.95 eV"}}}, "known_limit": "Our DFT code often warns that a k-mesh, which is shifted off Γ, lacks the crystal's symmetry. For 107 bulk crystals with that warning, the HSE06 gaps were within 0.1 eV of VASP's. Its effect on the slabs is untested.", "warnings": ["Only those faces of Mg₃P₂ that have small cells were tried, so it may have one of lower energy.", "Nothing tests how far the two crystals would react in time, or whether this interface could be grown. Other faces, endings or oxygen contents can give very different values."], "caution": "Some of these results are doubtful; see the notes after them.", "substrate": {"formula": "Mg3P2", "space_group": "Ia-3", "lattice_lengths_A": [11.969, 11.969, 11.969], "face": "(110)", "cells_in_the_ending": 1, "outer_planes_before_relaxing": "Mg₄P₃, Mg₂P at 0.4 Å, Mg₃P₃ at 2.2 Å, Mg₃P at 2.5 Å", "on_the_relaxed_bare_face": "each element's outermost atom lies at a depth of 0.0 Å for P and 0.3 Å for Mg", "hse06_gap_eV": 2.23, "r2scan_rvv10_gap_without_spin_orbit_coupling_eV": 1.91, "spin_orbit_coupling_included": false, "bare_ionisation_energy_eV": 5.54, "bare_electron_affinity_eV": 3.31}, "film": {"formula": "ZrO2", "space_group": "Fm-3m", "lattice_lengths_A": [5.081, 5.081, 5.081], "face": "(110)", "cells_in_the_ending": 1, "outer_planes_before_relaxing": "ZrO₂, ZrO₂ at 1.8 Å", "on_the_relaxed_bare_face": "each element's outermost atom lies at a depth of 0.0 Å for O and 0.2 Å for Zr", "note": "The lattice lengths are the unstrained crystal's, and the bare levels the strained film's.", "hse06_gap_eV": 5.0, "r2scan_rvv10_gap_without_spin_orbit_coupling_eV": 3.89, "spin_orbit_coupling_included": true, "bare_ionisation_energy_eV": 6.35, "bare_electron_affinity_eV": 1.36}, "fit": "6 cells of ZrO₂(110) on 1 of Mg₃P₂(110), with [1-10] along [1-1-1], in 101.3 Å² and 298 atoms; the film is strained by −3.8% and −3.8% in the plane and +3.4% along its normal", "values": {"valence_offset_eV": -2.77, "conduction_offset_eV": -0.0, "work_of_separation_J_per_m2": 1.52, "shortest_distance_across_A": 1.91, "interface_dipole_eV": -1.95, "alignment": "between types I and II, as the two conduction edges are nearly level"}, "standard_errors": {"work_of_separation_J_per_m2": 0.01, "valence_offset_eV": 0.05, "conduction_offset_eV": 0.05, "interface_dipole_eV": 0.09}, "definitions": {"valence_offset_eV": "The film's valence edge less the substrate's.", "conduction_offset_eV": "The film's conduction edge less the substrate's.", "work_of_separation_J_per_m2": "The energy to part the interface into two relaxed slabs, with the film still strained.", "shortest_distance_across_A": "The shortest distance between an atom of the substrate and one of the film.", "interface_dipole_eV": "How far joining raises the film's levels against the substrate's, from where a common vacuum level puts them.", "standard_errors": "Rough allowances for tied endings, a field in a slab, charge in r²SCAN's bands or a semimetal's gap on the k-mesh. They aren't statistical, and leave out the method's own error."}, "search": ["the learned potential PET-MAD, with D3's dispersion, relaxed 32 placings of 2 pairs of endings, and has a work of separation of 1.66 J/m² for this one", "Mg₃P₂ ends, before relaxing and in one cell of its face, in Mg₄P₃, Mg₂P at 0.4 Å, Mg₃P₃ at 2.2 Å, Mg₃P at 2.5 Å", "ZrO₂ ends, before relaxing and in one cell of its face, in ZrO₂, ZrO₂ at 1.8 Å"], "other_endings": ["in the same DFT with Mg₃P₂ ending in Mg₃P₃, Mg₃P at 0.5 Å, Mg₄P₃ at 2.3 Å, Mg₂P at 2.5 Å, which ranks 0.02 J/m² behind: valence offset −2.67 eV, conduction offset +0.09 eV, dipole −1.76 eV and work of separation 1.50 J/m², with a bare ionisation energy of 5.44 eV for Mg₃P₂ and O–Mg nearest across (its joined cell's furthest atom, of O, moved 1.98 Å; less sure, for a rearranged joined cell and the start of a reaction or of mixing)", "another pair of endings ties with the first, in this ranking or in the potential's alone, so its values could have come first"], "bonding": "shortest distance across 1.91 Å (O–Mg, the film's atom first); contacts within 1.17 times their covalent radii and 0.7 Å of both atoms' shortest: O–Mg 5.9 per nm² at 1.91–2.10 Å, Zr–P 3.9 per nm² at 2.59–3.04 Å", "structure": {"cell_A": [[10.365, 0.0, 0.0], [-3.455, 9.772, 0.0], [0.0, 0.0, 53.76]], "symbols": "Mg Mg P Mg P P Mg P Mg Mg P Mg Mg Mg P P Mg Mg Mg P Mg Mg P Mg P P Mg P Mg Mg P Mg Mg Mg P P Mg Mg Mg P Mg Mg P Mg P P Mg P Mg Mg P Mg Mg Mg P P Mg Mg Mg P Mg Mg P Mg P P Mg P Mg Mg P Mg Mg Mg P P Mg Mg Mg P Mg Mg P Mg P P Mg P Mg Mg P Mg Mg Mg P P Mg Mg Mg P Zr O O Zr O O Zr O O Zr O O Zr O O Zr O O Zr O O Zr O O Zr O O Zr O O Zr O O Zr O O Zr O O Zr O O Zr O O Zr O O Zr O O Zr O O Zr O O Zr O O Zr O O Zr O O Zr O O Zr O O Zr O O Zr O O Zr O O Zr O O Zr O O Zr O O Zr O O Zr O O Zr O O Zr O O Zr O O Zr O O Zr O O Zr O O Zr O O Zr O O Zr O O Zr O O Zr O O Zr O O Zr O O Zr O O Zr O O Zr O O Zr O O Zr O O Zr O O Zr O O Zr O O Zr O O Zr O O Zr O O Zr O O Zr O O Zr O O Zr O O Zr O O Zr O O Zr O O Zr O O Zr O O Zr O O", "substrate_atoms": 100, "positions_from_the_learned_potential_A": [[0.94, 4.81, 6.78], [4.31, 2.54, 6.77], [4.99, 0.21, 6.63], [7.43, 6.69, 7.04], [1.79, 2.48, 6.85], [5.17, 7.39, 6.78], [2.83, 7.98, 7.07], [-1.51, 4.7, 7.01], [-0.65, 2.34, 7.31], [2.65, 0.11, 7.36], [1.91, 6.11, 8.68], [5.89, 8.78, 8.75], [5.91, 1.01, 8.81], [4.55, 5.99, 8.78], [5.06, 3.52, 8.99], [-1.92, 8.3, 8.91], [7.56, 3.78, 9.05], [2.45, 3.57, 9.12], [-0.6, 6.09, 9.09], [8.47, 1.34, 9.18], [-0.84, 9.65, 10.81], [2.42, 7.32, 10.86], [5.01, 7.45, 10.89], [-0.61, 2.58, 11.05], [-1.72, 4.9, 11.09], [5.18, 0.01, 11.09], [7.49, 7.2, 11.14], [1.89, 2.33, 11.26], [4.51, 2.47, 11.29], [7.74, 0.1, 11.35], [-1.56, 8.44, 12.99], [7.52, 3.68, 13.05], [4.51, 6.28, 13.05], [-0.61, 6.0, 13.11], [1.89, 6.34, 13.19], [8.8, 1.45, 13.19], [2.4, 3.87, 13.27], [0.97, 8.79, 13.33], [0.97, 0.98, 13.33], [5.02, 3.78, 13.39], [4.42, 9.77, 15.03], [-2.63, 7.52, 15.08], [8.47, 5.0, 15.11], [4.28, 2.16, 15.25], [5.18, 7.33, 15.31], [1.73, 2.44, 15.31], [-0.83, 2.73, 15.36], [1.89, 9.66, 15.5], [2.63, 7.14, 15.53], [5.94, 4.89, 15.58], [8.8, 1.11, 17.22], [2.49, 3.9, 17.28], [-0.97, 5.87, 17.28], [1.06, 1.01, 17.34], [-1.89, 8.32, 17.42], [5.02, 3.43, 17.42], [0.61, 8.66, 17.5], [5.85, 8.37, 17.56], [6.3, 1.2, 17.56], [1.56, 6.22, 17.62], [6.08, 4.79, 19.26], [9.31, 2.41, 19.32], [1.56, 2.56, 19.34], [2.85, 7.46, 19.48], [5.18, -0.0, 19.54], [-1.73, 4.89, 19.54], [4.06, 2.31, 19.59], [5.35, 7.21, 19.74], [-2.4, 7.36, 19.76], [0.83, 4.98, 19.81], [5.33, 3.54, 21.42], [0.58, 8.54, 21.53], [1.1, 1.41, 21.57], [6.3, 1.1, 21.59], [8.81, 1.46, 21.61], [1.88, 6.33, 21.65], [5.86, 8.79, 21.71], [7.85, 3.88, 21.75], [4.41, 5.88, 21.82], [-1.9, 8.68, 21.86], [1.03, 4.84, 23.52], [4.31, 2.68, 23.58], [4.96, 0.1, 23.53], [7.62, 7.08, 23.73], [1.77, 2.44, 23.86], [5.11, 7.45, 23.68], [2.61, 7.64, 23.88], [-1.53, 4.79, 23.8], [-0.78, 2.27, 23.95], [-0.99, 9.75, 24.19], [1.89, 6.02, 25.81], [6.07, 8.92, 26.49], [6.03, 0.94, 25.63], [4.86, 5.97, 25.6], [5.15, 3.48, 25.85], [-1.99, 8.22, 25.9], [7.68, 3.8, 25.94], [2.65, 3.59, 26.19], [-0.61, 6.12, 25.75], [8.44, 1.33, 25.92], [8.11, 1.47, 46.87], [6.38, 0.25, 47.13], [2.93, 7.57, 47.13], [2.93, 8.8, 45.39], [4.66, 7.55, 45.22], [8.11, 0.26, 45.22], [8.11, 1.47, 43.31], [6.38, 0.22, 43.38], [2.93, 7.6, 43.38], [2.93, 8.8, 41.53], [4.66, 7.55, 41.53], [8.11, 0.27, 41.53], [8.11, 1.47, 39.67], [6.38, 0.22, 39.67], [2.93, 7.6, 39.67], [2.93, 8.8, 37.82], [4.66, 7.55, 37.82], [8.11, 0.27, 37.82], [8.11, 1.47, 35.96], [6.38, 0.22, 35.96], [2.93, 7.6, 35.96], [2.93, 8.8, 34.1], [4.66, 7.55, 34.1], [8.11, 0.27, 34.1], [8.04, 1.54, 32.34], [6.41, 0.24, 32.24], [2.97, 7.61, 32.25], [2.88, 8.73, 30.48], [4.78, 7.49, 30.4], [7.95, 0.18, 30.05], [8.25, 1.55, 28.51], [5.42, 0.28, 27.3], [2.97, 7.67, 28.62], [4.66, 6.35, 46.87], [2.93, 5.14, 47.13], [2.93, 2.68, 47.13], [2.93, 3.91, 45.39], [4.66, 2.67, 45.22], [4.66, 5.15, 45.22], [4.66, 6.35, 43.31], [2.93, 5.11, 43.38], [2.93, 2.71, 43.38], [2.93, 3.91, 41.53], [4.66, 2.67, 41.53], [4.66, 5.16, 41.53], [4.66, 6.35, 39.67], [2.93, 5.11, 39.67], [2.93, 2.71, 39.67], [2.93, 3.91, 37.82], [4.66, 2.67, 37.82], [4.66, 5.16, 37.82], [4.66, 6.35, 35.96], [2.93, 5.11, 35.96], [2.93, 2.71, 35.96], [2.93, 3.91, 34.1], [4.66, 2.67, 34.1], [4.66, 5.16, 34.1], [4.73, 6.33, 32.3], [2.81, 5.16, 32.16], [2.94, 2.74, 32.3], [2.88, 3.99, 30.46], [4.42, 2.65, 30.23], [4.69, 5.07, 30.56], [4.61, 6.28, 28.76], [3.07, 5.01, 28.58], [2.56, 2.45, 27.77], [4.66, 1.47, 46.87], [2.93, 0.25, 47.13], [-0.53, 7.57, 47.13], [-0.52, 8.8, 45.39], [1.2, 7.55, 45.22], [4.66, 0.26, 45.22], [4.66, 1.47, 43.31], [2.93, 0.22, 43.38], [-0.53, 7.6, 43.38], [-0.53, 8.8, 41.53], [1.2, 7.55, 41.53], [4.66, 0.27, 41.53], [4.66, 1.47, 39.67], [2.93, 0.22, 39.67], [-0.53, 7.6, 39.67], [-0.53, 8.8, 37.82], [1.2, 7.55, 37.82], [4.66, 0.27, 37.82], [4.66, 1.47, 35.96], [2.93, 0.22, 35.96], [-0.53, 7.6, 35.96], [-0.53, 8.8, 34.1], [1.2, 7.55, 34.1], [4.66, 0.27, 34.1], [4.63, 1.46, 32.15], [3.0, 0.22, 32.23], [-0.66, 7.6, 32.13], [-0.58, 8.59, 30.12], [1.2, 7.47, 30.44], [4.78, 0.23, 30.22], [4.47, 1.51, 28.34], [2.83, 0.13, 28.6], [-0.47, 7.12, 28.54], [1.2, 6.35, 46.87], [-0.53, 5.14, 47.13], [-0.53, 2.68, 47.13], [-0.52, 3.91, 45.39], [1.2, 2.67, 45.22], [1.2, 5.15, 45.22], [1.2, 6.35, 43.31], [-0.53, 5.11, 43.38], [-0.53, 2.71, 43.38], [-0.53, 3.91, 41.53], [1.2, 2.67, 41.53], [1.2, 5.16, 41.53], [1.2, 6.35, 39.67], [-0.53, 5.11, 39.67], [-0.53, 2.71, 39.67], [-0.53, 3.91, 37.82], [1.2, 2.67, 37.82], [1.2, 5.16, 37.82], [1.2, 6.35, 35.96], [-0.53, 5.11, 35.96], [-0.53, 2.71, 35.96], [-0.53, 3.91, 34.1], [1.2, 2.67, 34.1], [1.2, 5.16, 34.1], [1.14, 6.43, 32.34], [-0.44, 5.11, 32.29], [-0.48, 2.71, 32.27], [-0.55, 3.82, 30.51], [1.34, 2.57, 30.4], [1.02, 5.05, 30.01], [1.43, 6.41, 28.48], [-1.71, 5.09, 27.07], [-0.49, 2.74, 28.63], [1.2, 1.47, 46.87], [9.84, 0.25, 47.13], [6.38, 7.57, 47.13], [6.39, 8.8, 45.39], [-2.25, 7.55, 45.22], [1.2, 0.26, 45.22], [1.2, 1.47, 43.31], [9.84, 0.22, 43.38], [6.38, 7.6, 43.38], [6.38, 8.8, 41.53], [-2.25, 7.55, 41.53], [1.2, 0.27, 41.53], [1.2, 1.47, 39.67], [9.84, 0.22, 39.67], [6.38, 7.6, 39.67], [6.38, 8.8, 37.82], [-2.25, 7.55, 37.82], [1.2, 0.27, 37.82], [1.2, 1.47, 35.96], [9.84, 0.22, 35.96], [6.38, 7.6, 35.96], [6.38, 8.8, 34.1], [-2.25, 7.55, 34.1], [1.2, 0.27, 34.1], [1.29, 1.43, 32.3], [9.72, 0.26, 32.2], [6.45, 7.61, 32.24], [6.33, 8.9, 30.48], [-2.55, 7.6, 29.89], [1.21, 0.19, 30.53], [1.17, 1.35, 28.72], [9.92, 0.01, 28.45], [5.59, 7.11, 27.17], [8.11, 6.35, 46.87], [6.38, 5.14, 47.13], [6.38, 2.68, 47.13], [6.39, 3.91, 45.39], [8.11, 2.67, 45.22], [8.11, 5.15, 45.22], [8.11, 6.35, 43.31], [6.38, 5.11, 43.38], [6.38, 2.71, 43.38], [6.38, 3.91, 41.53], [8.11, 2.67, 41.53], [8.11, 5.16, 41.53], [8.11, 6.35, 39.67], [6.38, 5.11, 39.67], [6.38, 2.71, 39.67], [6.38, 3.91, 37.82], [8.11, 2.67, 37.82], [8.11, 5.16, 37.82], [8.11, 6.35, 35.96], [6.38, 5.11, 35.96], [6.38, 2.71, 35.96], [6.38, 3.91, 34.1], [8.11, 2.67, 34.1], [8.11, 5.16, 34.1], [8.1, 6.26, 32.29], [6.41, 5.12, 32.3], [6.32, 2.74, 32.19], [6.44, 3.87, 30.23], [8.14, 2.58, 30.48], [8.23, 5.09, 30.45], [7.87, 6.59, 28.01], [6.39, 5.26, 28.7], [6.44, 2.49, 28.66]], "relaxed_positions_A": [[0.94, 4.81, 6.78], [4.31, 2.54, 6.77], [4.99, 0.21, 6.63], [7.43, 6.69, 7.04], [1.79, 2.48, 6.85], [5.17, 7.39, 6.78], [2.83, 7.98, 7.07], [-1.51, 4.7, 7.01], [-0.65, 2.34, 7.31], [2.65, 0.11, 7.36], [1.91, 6.11, 8.68], [5.89, 8.78, 8.75], [5.91, 1.01, 8.81], [4.55, 5.99, 8.78], [5.06, 3.52, 8.99], [-1.92, 8.3, 8.91], [7.56, 3.78, 9.05], [2.45, 3.57, 9.12], [-0.6, 6.09, 9.09], [8.47, 1.34, 9.18], [-0.84, 9.65, 10.81], [2.42, 7.32, 10.86], [5.01, 7.45, 10.89], [-0.61, 2.58, 11.05], [-1.72, 4.9, 11.09], [5.18, 0.01, 11.09], [7.49, 7.2, 11.14], [1.89, 2.33, 11.26], [4.51, 2.47, 11.29], [7.74, 0.1, 11.35], [-1.56, 8.44, 12.99], [7.52, 3.68, 13.05], [4.51, 6.28, 13.05], [-0.61, 6.0, 13.11], [1.89, 6.34, 13.19], [8.8, 1.45, 13.19], [2.4, 3.87, 13.27], [0.97, 8.79, 13.33], [0.97, 0.98, 13.33], [5.02, 3.78, 13.39], [4.42, 9.77, 15.03], [-2.63, 7.52, 15.08], [8.47, 5.0, 15.11], [4.28, 2.16, 15.25], [5.18, 7.33, 15.31], [1.73, 2.44, 15.31], [-0.83, 2.73, 15.36], [1.89, 9.66, 15.5], [2.63, 7.14, 15.53], [5.94, 4.89, 15.58], [8.8, 1.11, 17.22], [2.49, 3.9, 17.28], [-0.97, 5.87, 17.28], [1.06, 1.01, 17.34], [-1.89, 8.32, 17.42], [5.02, 3.43, 17.42], [0.61, 8.66, 17.5], [5.85, 8.37, 17.56], [6.3, 1.2, 17.56], [1.56, 6.22, 17.62], [6.08, 4.79, 19.26], [9.31, 2.41, 19.32], [1.56, 2.56, 19.34], [2.85, 7.46, 19.48], [5.18, 0.0, 19.54], [-1.73, 4.89, 19.54], [4.06, 2.31, 19.59], [5.35, 7.21, 19.74], [-2.4, 7.36, 19.76], [0.83, 4.98, 19.81], [5.32, 3.55, 21.46], [0.58, 8.56, 21.51], [1.09, 1.41, 21.56], [6.3, 1.1, 21.58], [8.8, 1.46, 21.63], [1.88, 6.33, 21.68], [5.85, 8.78, 21.7], [7.85, 3.89, 21.74], [4.42, 5.89, 21.81], [-1.91, 8.67, 21.88], [1.01, 4.82, 23.49], [4.3, 2.64, 23.6], [4.97, 0.1, 23.55], [7.64, 7.08, 23.74], [1.75, 2.42, 23.89], [5.1, 7.45, 23.75], [2.57, 7.62, 23.86], [-1.55, 4.78, 23.83], [-0.81, 2.27, 23.95], [-0.99, 9.74, 24.15], [1.89, 6.01, 25.83], [5.93, 8.7, 26.01], [6.07, 0.89, 25.64], [4.72, 5.88, 25.61], [5.11, 3.41, 25.93], [-1.97, 8.27, 25.95], [7.66, 3.8, 25.95], [2.57, 3.54, 26.14], [-0.62, 6.12, 25.74], [8.49, 1.32, 25.99], [8.12, 1.47, 46.93], [6.4, 0.26, 47.19], [2.94, 7.57, 47.19], [2.94, 8.8, 45.44], [4.67, 7.56, 45.28], [8.13, 0.27, 45.28], [8.13, 1.48, 43.37], [6.4, 0.23, 43.43], [2.94, 7.61, 43.43], [2.94, 8.81, 41.59], [4.67, 7.56, 41.59], [8.13, 0.28, 41.59], [8.13, 1.48, 39.73], [6.4, 0.23, 39.73], [2.94, 7.61, 39.73], [2.94, 8.81, 37.87], [4.67, 7.56, 37.87], [8.13, 0.28, 37.87], [8.13, 1.48, 36.02], [6.4, 0.23, 36.02], [2.94, 7.61, 36.02], [2.94, 8.81, 34.16], [4.67, 7.56, 34.16], [8.13, 0.28, 34.16], [8.05, 1.53, 32.34], [6.41, 0.25, 32.32], [2.99, 7.63, 32.3], [2.9, 8.73, 30.52], [4.81, 7.5, 30.43], [7.95, 0.22, 30.21], [8.3, 1.52, 28.57], [5.44, 0.29, 27.34], [2.98, 7.69, 28.67], [4.67, 6.36, 46.93], [2.94, 5.15, 47.19], [2.94, 2.69, 47.19], [2.94, 3.92, 45.44], [4.67, 2.68, 45.28], [4.67, 5.16, 45.28], [4.67, 6.36, 43.37], [2.94, 5.12, 43.43], [2.94, 2.72, 43.43], [2.94, 3.92, 41.59], [4.67, 2.67, 41.59], [4.67, 5.17, 41.59], [4.67, 6.36, 39.73], [2.94, 5.12, 39.73], [2.94, 2.72, 39.73], [2.94, 3.92, 37.87], [4.67, 2.67, 37.87], [4.67, 5.17, 37.87], [4.67, 6.36, 36.02], [2.94, 5.12, 36.02], [2.94, 2.72, 36.02], [2.94, 3.92, 34.16], [4.67, 2.67, 34.16], [4.67, 5.17, 34.16], [4.74, 6.33, 32.31], [2.81, 5.17, 32.21], [2.97, 2.77, 32.34], [2.89, 4.01, 30.48], [4.42, 2.65, 30.22], [4.7, 5.08, 30.61], [4.63, 6.31, 28.77], [3.09, 5.04, 28.62], [2.53, 2.48, 27.78], [4.67, 1.47, 46.93], [2.94, 0.26, 47.19], [-0.51, 7.57, 47.19], [-0.51, 8.8, 45.44], [1.22, 7.56, 45.28], [4.67, 0.27, 45.28], [4.67, 1.48, 43.37], [2.94, 0.23, 43.43], [-0.51, 7.61, 43.43], [-0.51, 8.81, 41.59], [1.21, 7.56, 41.59], [4.67, 0.28, 41.59], [4.67, 1.48, 39.73], [2.94, 0.23, 39.73], [-0.51, 7.61, 39.73], [-0.51, 8.81, 37.87], [1.21, 7.56, 37.87], [4.67, 0.28, 37.87], [4.67, 1.48, 36.02], [2.94, 0.23, 36.02], [-0.51, 7.61, 36.02], [-0.51, 8.81, 34.16], [1.21, 7.56, 34.16], [4.67, 0.28, 34.16], [4.64, 1.46, 32.14], [3.01, 0.24, 32.32], [-0.64, 7.63, 32.19], [-0.55, 8.6, 30.14], [1.21, 7.47, 30.48], [4.8, 0.23, 30.31], [4.49, 1.59, 28.29], [2.87, 0.17, 28.66], [-0.46, 7.14, 28.56], [1.21, 6.36, 46.93], [-0.51, 5.15, 47.19], [-0.51, 2.69, 47.19], [-0.51, 3.92, 45.44], [1.22, 2.68, 45.28], [1.22, 5.16, 45.28], [1.22, 6.36, 43.37], [-0.51, 5.12, 43.43], [-0.51, 2.72, 43.43], [-0.51, 3.92, 41.59], [1.21, 2.67, 41.59], [1.22, 5.17, 41.59], [1.22, 6.36, 39.73], [-0.51, 5.12, 39.73], [-0.51, 2.72, 39.73], [-0.51, 3.92, 37.87], [1.21, 2.67, 37.87], [1.22, 5.17, 37.87], [1.22, 6.36, 36.02], [-0.51, 5.12, 36.02], [-0.51, 2.72, 36.02], [-0.51, 3.92, 34.16], [1.21, 2.67, 34.16], [1.22, 5.17, 34.16], [1.15, 6.44, 32.35], [-0.43, 5.12, 32.34], [-0.47, 2.73, 32.32], [-0.53, 3.82, 30.53], [1.35, 2.58, 30.45], [1.03, 5.06, 30.04], [1.45, 6.42, 28.49], [-1.73, 5.12, 27.08], [-0.48, 2.75, 28.67], [1.21, 1.47, 46.93], [9.85, 0.26, 47.19], [6.4, 7.57, 47.19], [6.4, 8.8, 45.44], [-2.24, 7.56, 45.28], [1.22, 0.27, 45.28], [1.22, 1.48, 43.37], [9.85, 0.23, 43.43], [6.4, 7.61, 43.43], [6.4, 8.81, 41.59], [-2.24, 7.56, 41.59], [1.22, 0.28, 41.59], [1.22, 1.48, 39.73], [9.85, 0.23, 39.73], [6.4, 7.61, 39.73], [6.4, 8.81, 37.87], [-2.24, 7.56, 37.87], [1.22, 0.28, 37.87], [1.22, 1.48, 36.02], [9.85, 0.23, 36.02], [6.4, 7.61, 36.02], [6.4, 8.81, 34.16], [-2.24, 7.56, 34.16], [1.22, 0.28, 34.16], [1.31, 1.45, 32.33], [9.75, 0.28, 32.27], [6.46, 7.62, 32.31], [6.36, 8.92, 30.53], [-2.52, 7.57, 29.98], [1.25, 0.18, 30.6], [1.19, 1.35, 28.75], [9.92, 0.05, 28.61], [5.56, 7.06, 27.13], [8.12, 6.36, 46.93], [6.4, 5.15, 47.19], [6.4, 2.69, 47.19], [6.4, 3.92, 45.44], [8.13, 2.68, 45.28], [8.13, 5.16, 45.28], [8.13, 6.36, 43.37], [6.4, 5.12, 43.43], [6.4, 2.72, 43.43], [6.4, 3.92, 41.59], [8.12, 2.67, 41.59], [8.13, 5.17, 41.59], [8.13, 6.36, 39.73], [6.4, 5.12, 39.73], [6.4, 2.72, 39.73], [6.4, 3.92, 37.87], [8.12, 2.67, 37.87], [8.13, 5.17, 37.87], [8.13, 6.36, 36.02], [6.4, 5.12, 36.02], [6.4, 2.72, 36.02], [6.4, 3.92, 34.16], [8.12, 2.67, 34.16], [8.13, 5.17, 34.16], [8.12, 6.28, 32.26], [6.43, 5.13, 32.35], [6.32, 2.75, 32.22], [6.45, 3.87, 30.24], [8.16, 2.6, 30.52], [8.25, 5.09, 30.49], [7.88, 6.63, 28.02], [6.41, 5.3, 28.76], [6.48, 2.49, 28.69]], "largest_force_eV_per_A": 0.027}, "notes_on_the_results": {"warnings": ["In the slab of ZrO₂, the elements' potentials have shifted from the bulk's by amounts that differ by 0.46 eV, and their mean places its edges.", "The joined cell has rearranged, moving an atom of O in ZrO₂ by 1.9 Å, and another search could end elsewhere.", "The crystals have begun to react or mix, and the values include that. These atoms have lost at least half of their shortest bonds to their own crystal, and are bonded to the other: 2 O of ZrO₂ (from Zr to Mg)."]}, "run_times": ["structure search with the learned potential PET-MAD and D3 (298 atoms): 999 s on 16 vCPUs (Intel Xeon).", "r²SCAN+rVV10 potentials and edges of a bulk crystal in our DFT code, 2 runs (3 to 40 atoms): 3 to 16 s each on 16 vCPUs (AMD EPYC, Intel Xeon).", "HSE06 band edges of a bulk crystal in our DFT code, 2 runs (3 to 40 atoms): 7 to 53 s each on 16 vCPUs (Intel Xeon).", "r²SCAN+rVV10 relaxation of a slab in our DFT code, 5 runs (100 to 298 atoms): 89 to 1,597 s each on 16 vCPUs (AMD EPYC).", "r²SCAN+rVV10 single point of a slab in our DFT code, 5 runs (100 to 298 atoms): 34 to 337 s each on 16 vCPUs (AMD EPYC)."]}